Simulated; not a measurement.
{"series": "Single impacts of Ar on Si(111), with one H on each top Si atom, after 5.2 exchanges per nm² of H for Cl, along the normal, aimed at point 1 of an evenly scattered sequence", "what_changes": "the impact's energy", "about": "These values are gathered from the members' own records, and the series may have further members that aren't given here. A pair of members is compared in the methods that have both. The methods disagree on it if two put it in opposite orders, each by more than any stated margin, and it's otherwise too close to tell if one is within that margin. Signs are counted likewise. A percentage is null where the mean size is within the margin. Agreement between methods doesn't show that they're right.", "quantities": [{"quantity": "the share of its energy that the projectile takes away, in %", "methods_and_checks": ["Each value is from one trajectory of a neutral atom into a slab at rest, by Born–Oppenheimer dynamics in VASP in the functional that is named. It hasn't been checked against measurements. The periodic cells are small, which can change what leaves and the damage. Such cells were tested against much larger ones with Ar, on a learned potential. Where either cell lost an atom off its top, both lost as many in about 70%. The counts of broken bonds differed by 28% of their mean. Bonds are judged by distance."], "members": [{"member": "25 eV", "note": "In r²SCAN: The Ar is reflected, and keeps 2.02 eV (8.1% of its energy). Knocked off the top: Cl. Once relaxed, the slab's remaining atoms are within 0.1 Å of their places, and no bond between them is broken or new.", "r²SCAN": 8.1, "PBEsol": 7.8, "RPBE": 9.2}, {"member": "50 eV", "note": "In r²SCAN: The Ar is reflected, and keeps 2.31 eV (4.6% of its energy). Nothing else leaves within 552 fs. Once relaxed, atoms of the slab that have moved by over 1 Å: 13 Si, 6 Cl and 2 H (the deepest began 3.9 Å beneath the host's top), of which 2 took a like atom's place. The furthest move is 5.88 Å. Bonds between its remaining atoms that are broken: 21 Si–Si, 2 Si–Cl and 1 Si–H. New ones: 24 Si–Si, 2 Si–Cl and 1 Si–H (1.48 to 2.75 Å). Its own record lists a doubt.", "r²SCAN": 4.6}]}, {"quantity": "the projectile's greatest depth beneath the host's highest atom, in Å", "methods_and_checks": ["Each value is from one trajectory of a neutral atom into a slab at rest, by Born–Oppenheimer dynamics in VASP in the functional that is named. It hasn't been checked against measurements."], "members": [{"member": "25 eV", "r²SCAN": -0.92, "PBEsol": -0.84, "RPBE": -0.94}, {"member": "50 eV", "note": "Its own record lists a doubt.", "r²SCAN": -0.02}]}, {"quantity": "the greatest kinetic energy of any of the slab's atoms, in eV", "methods_and_checks": ["Each value is from one trajectory of a neutral atom into a slab at rest, by Born–Oppenheimer dynamics in VASP in the functional that is named. It hasn't been checked against measurements."], "members": [{"member": "25 eV", "r²SCAN": 8.05, "PBEsol": 8.13, "RPBE": 8.02}, {"member": "50 eV", "note": "Its own record lists a doubt.", "r²SCAN": 13.39}]}, {"quantity": "the potential energy at the step with the greatest force on the projectile, in eV", "methods_and_checks": ["Single points in VASP on structures from one r²SCAN trajectory for each member, counted from the slab at rest and the projectile far away. All the methods share those structures, and what an impact leaves is partly chance, so their agreement doesn't make a jump between members a trend. No such energy has been checked against a measurement."], "members": [{"member": "25 eV", "r²SCAN": 8.06, "r²SCAN+rVV10": 7.94, "PBEsol": 7.45, "RPBE": 8.21}, {"member": "50 eV", "note": "Its own record lists a doubt.", "r²SCAN": 13.43, "r²SCAN+rVV10": 13.29, "PBEsol": 12.56, "RPBE": 13.54}], "agreement": {"margin": 0.2, "all methods": {"on_each_member's_sign": {"agree": 2, "disagree": 0}, "on_each_pair's_order": {"agree": 1, "disagree": 0}}, "r²SCAN+rVV10 against r²SCAN": {"on_each_member's_sign": {"agree": 2, "disagree": 0}, "on_each_pair's_order": {"agree": 1, "disagree": 0}, "mean_difference": -0.13, "mean_absolute_difference_as_percent_of_the_mean_size": 1.2, "mean_absolute_difference_in_changes_between_members_as_percent_of_their_mean_size": 0.4}, "PBEsol against r²SCAN": {"on_each_member's_sign": {"agree": 2, "disagree": 0}, "on_each_pair's_order": {"agree": 1, "disagree": 0}, "mean_difference": -0.74, "mean_absolute_difference_as_percent_of_the_mean_size": 6.9, "mean_absolute_difference_in_changes_between_members_as_percent_of_their_mean_size": 4.8}, "RPBE against r²SCAN": {"on_each_member's_sign": {"agree": 2, "disagree": 0}, "on_each_pair's_order": {"agree": 1, "disagree": 0}, "mean_difference": 0.13, "mean_absolute_difference_as_percent_of_the_mean_size": 1.2, "mean_absolute_difference_in_changes_between_members_as_percent_of_their_mean_size": 0.7}}}, {"quantity": "the lasting energy of the relaxed slab and of all that left it, in eV", "methods_and_checks": ["Single points in VASP on structures from one r²SCAN trajectory for each member, counted from the slab at rest and the projectile far away. All the methods share those structures, and what an impact leaves is partly chance, so their agreement doesn't make a jump between members a trend. No such energy has been checked against a measurement. The periodic cells are small, which can change what leaves and the damage. Such cells were tested against much larger ones with Ar, on a learned potential. Where either cell lost an atom off its top, both lost as many in about 70%. The counts of broken bonds differed by 28% of their mean. Bonds are judged by distance."], "members": [{"member": "25 eV", "note": "One k-point couples the damage to its periodic images, so each method's value includes +0.00 eV, by which a shifted 2×2 mesh changes r²SCAN's on the same structures.", "r²SCAN": 4.1, "r²SCAN+rVV10": 4.23, "PBEsol": 4.33, "RPBE": 3.73}, {"member": "50 eV", "note": "One k-point couples the damage to its periodic images, so each method's value includes +0.12 eV, by which a shifted 2×2 mesh changes r²SCAN's on the same structures. Its own record lists a doubt.", "r²SCAN": 12.4, "r²SCAN+rVV10": 12.44, "PBEsol": 10.42, "RPBE": 10.57}], "agreement": {"margin": 0.3, "all methods": {"on_each_member's_sign": {"agree": 2, "disagree": 0}, "on_each_pair's_order": {"agree": 1, "disagree": 0}}, "r²SCAN+rVV10 against r²SCAN": {"on_each_member's_sign": {"agree": 2, "disagree": 0}, "on_each_pair's_order": {"agree": 1, "disagree": 0}, "mean_difference": 0.085, "mean_absolute_difference_as_percent_of_the_mean_size": 1.0, "mean_absolute_difference_in_changes_between_members_as_percent_of_their_mean_size": 1.1}, "PBEsol against r²SCAN": {"on_each_member's_sign": {"agree": 2, "disagree": 0}, "on_each_pair's_order": {"agree": 1, "disagree": 0}, "mean_difference": -0.875, "mean_absolute_difference_as_percent_of_the_mean_size": 13.4, "mean_absolute_difference_in_changes_between_members_as_percent_of_their_mean_size": 26.6}, "RPBE against r²SCAN": {"on_each_member's_sign": {"agree": 2, "disagree": 0}, "on_each_pair's_order": {"agree": 1, "disagree": 0}, "mean_difference": -1.1, "mean_absolute_difference_as_percent_of_the_mean_size": 13.3, "mean_absolute_difference_in_changes_between_members_as_percent_of_their_mean_size": 17.6}}}]}